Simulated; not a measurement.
{"series": "Wet etching by F⁻, with 3 further water molecules: Zn(OH)(H₂O)₂ bound to a metal through O", "what_changes": "the group that leaves", "about": "These values are gathered from the members' own records, and the series may have further members that aren't given here. A pair of members is compared in the methods that have both. The methods disagree on it if two put it in opposite orders, each by more than any stated margin, and it's otherwise too close to tell if one is within that margin. Signs are counted likewise. A percentage is null where the mean size is within the margin. Agreement between methods doesn't show that they're right.", "quantities": [{"quantity": "the free-energy barrier at 25 °C, in kJ/mol, as the largest rise from the separate reactants, their complex or an intermediate", "methods_and_checks": ["Each cluster is a free molecule, whose name gives the bond that breaks after a dash, or as atoms 1 and 2 of its SMILES, and one step's rate isn't a film's etch rate. The functionals' values are def2-TZVPD single points by PySCF 2.15.1, in SMD water unless another continuum is named, on B3LYP-D4's structures, which a learned potential proposed, and with B3LYP-D4's vibrations. Any CCSD(T) is Psi4 1.11's DLPNO, with MP2's correction to the basis limit and ωB97M-V's solvation. The separate reactants are the cluster alone, and the etchant with its waters, each at 1 mol/L but for water, which is pure. Every method's barrier is along the path whose top is the lowest found by ωB97M-V, though it may start from a minimum beside that path, and every method's highest free energy is on that same path, which needn't be the lowest by the other methods. These calculations missed their check against measurements. ωB97M-V's barriers are 13 kJ/mol (17%) off on average for molecules in water, and order 49 of 53 clearly different pairs rightly, but its differences are about as far off as the measured ones are large. Against films' etch rates it's 27 kJ/mol (30%) off for Si, Ge and their compounds, and 44 (54%) too low for metals' oxides. It orders only 24 of 35 clear pairs of films rightly, and wrongly makes nitride faster than silica in dilute HF, and Ge slower than Si in H₂O₂.", "A metal starts with at most four neighbours here, fewer than it has in many solids, and so may react far more easily than its film. Its levels include its uptake of water, which is taken to be fast, so they aren't like for like with a nonmetal's. It can take up only the case's own few waters, which it shares with any second metal, so it may still have too few."], "members": [{"member": "Zn(OH)(H₂O)₂–OGa(OH)₂(H₂O)", "note": "Binding first. The cluster's form has OH(Ga) and OH(Ga)(Zn) in place of the named form's O(Ga)(Zn) and OH₂(Ga), since none was found that is clearly lower by ωB97M-V.", "ωB97M-V": 29.5, "PBE0-D3(BJ)": 33.0, "r²SCAN-D4": 28.1, "LC-ωPBE-D3(BJ)": 36.5, "ωB97M-V in C-PCM": 26.7}, {"member": "Zn(OH)(H₂O)₂–OZn(OH)(H₂O)₂", "note": "Binding first. The cluster's form has OH(Zn) and OH(Zn)(Zn) in place of the named form's O(Zn)(Zn) and OH₂(Zn), since none was found that is clearly lower by ωB97M-V.", "ωB97M-V": 30.8, "PBE0-D3(BJ)": 32.6, "r²SCAN-D4": 29.5, "LC-ωPBE-D3(BJ)": 33.9, "ωB97M-V in C-PCM": 36.3}, {"member": "Zn(OH)(H₂O)₂–OSn(OH)₃", "note": "Binding first.", "ωB97M-V": 38.5, "PBE0-D3(BJ)": 35.0, "r²SCAN-D4": 35.5, "LC-ωPBE-D3(BJ)": 37.6, "ωB97M-V in C-PCM": 41.9}], "agreement": {"margin": 4.0, "all methods": {"on_each_member's_sign": {"agree": 3, "disagree": 0}, "on_each_pair's_order": {"agree": 0, "disagree": 0, "too_close_to_tell": 3}}, "PBE0-D3(BJ) against ωB97M-V": {"on_each_member's_sign": {"agree": 3, "disagree": 0}, "on_each_pair's_order": {"agree": 0, "disagree": 0, "too_close_to_tell": 3}, "mean_difference": 0.6, "mean_absolute_difference_as_percent_of_the_mean_size": 8.9, "mean_absolute_difference_in_changes_between_members_as_percent_of_their_mean_size": 77.8}, "r²SCAN-D4 against ωB97M-V": {"on_each_member's_sign": {"agree": 3, "disagree": 0}, "on_each_pair's_order": {"agree": 2, "disagree": 0, "too_close_to_tell": 1}, "mean_difference": -1.9, "mean_absolute_difference_as_percent_of_the_mean_size": 5.8, "mean_absolute_difference_in_changes_between_members_as_percent_of_their_mean_size": 18.9}, "LC-ωPBE-D3(BJ) against ωB97M-V": {"on_each_member's_sign": {"agree": 3, "disagree": 0}, "on_each_pair's_order": {"agree": 0, "disagree": 0, "too_close_to_tell": 3}, "mean_difference": 3.07, "mean_absolute_difference_as_percent_of_the_mean_size": 11.1, "mean_absolute_difference_in_changes_between_members_as_percent_of_their_mean_size": 87.8}, "ωB97M-V in C-PCM against ωB97M-V": {"on_each_member's_sign": {"agree": 3, "disagree": 0}, "on_each_pair's_order": {"agree": 2, "disagree": 0, "too_close_to_tell": 1}, "mean_difference": 2.03, "mean_absolute_difference_as_percent_of_the_mean_size": 11.8, "mean_absolute_difference_in_changes_between_members_as_percent_of_their_mean_size": 92.2}}}, {"quantity": "the path's highest free energy above the separate reactants at 25 °C, in kJ/mol", "methods_and_checks": ["Each cluster is a free molecule, whose name gives the bond that breaks after a dash, or as atoms 1 and 2 of its SMILES, and one step's rate isn't a film's etch rate. The functionals' values are def2-TZVPD single points by PySCF 2.15.1, in SMD water unless another continuum is named, on B3LYP-D4's structures, which a learned potential proposed, and with B3LYP-D4's vibrations. Any CCSD(T) is Psi4 1.11's DLPNO, with MP2's correction to the basis limit and ωB97M-V's solvation. The separate reactants are the cluster alone, and the etchant with its waters, each at 1 mol/L but for water, which is pure. Every method's barrier is along the path whose top is the lowest found by ωB97M-V, though it may start from a minimum beside that path, and every method's highest free energy is on that same path, which needn't be the lowest by the other methods. These calculations missed their check against measurements. ωB97M-V's barriers are 13 kJ/mol (17%) off on average for molecules in water, and order 49 of 53 clearly different pairs rightly, but its differences are about as far off as the measured ones are large. Against films' etch rates it's 27 kJ/mol (30%) off for Si, Ge and their compounds, and 44 (54%) too low for metals' oxides. It orders only 24 of 35 clear pairs of films rightly, and wrongly makes nitride faster than silica in dilute HF, and Ge slower than Si in H₂O₂.", "A metal starts with at most four neighbours here, fewer than it has in many solids, and so may react far more easily than its film. Its levels include its uptake of water, which is taken to be fast, so they aren't like for like with a nonmetal's. It can take up only the case's own few waters, which it shares with any second metal, so it may still have too few."], "members": [{"member": "Zn(OH)(H₂O)₂–OGa(OH)₂(H₂O)", "ωB97M-V": 25.7, "PBE0-D3(BJ)": 27.5, "r²SCAN-D4": 15.3, "LC-ωPBE-D3(BJ)": 36.5, "ωB97M-V in C-PCM": 15.1}, {"member": "Zn(OH)(H₂O)₂–OZn(OH)(H₂O)₂", "ωB97M-V": 27.3, "PBE0-D3(BJ)": 23.8, "r²SCAN-D4": 15.5, "LC-ωPBE-D3(BJ)": 33.9, "ωB97M-V in C-PCM": 9.2}, {"member": "Zn(OH)(H₂O)₂–OSn(OH)₃", "ωB97M-V": -59.2, "PBE0-D3(BJ)": -48.1, "r²SCAN-D4": -71.4, "LC-ωPBE-D3(BJ)": -50.8, "ωB97M-V in C-PCM": -78.7}], "agreement": {"margin": 4.0, "all methods": {"on_each_member's_sign": {"agree": 3, "disagree": 0}, "on_each_pair's_order": {"agree": 2, "disagree": 0, "too_close_to_tell": 1}}, "PBE0-D3(BJ) against ωB97M-V": {"on_each_member's_sign": {"agree": 3, "disagree": 0}, "on_each_pair's_order": {"agree": 2, "disagree": 0, "too_close_to_tell": 1}, "mean_difference": 3.13, "mean_absolute_difference_as_percent_of_the_mean_size": 14.6, "mean_absolute_difference_in_changes_between_members_as_percent_of_their_mean_size": 16.9}, "r²SCAN-D4 against ωB97M-V": {"on_each_member's_sign": {"agree": 3, "disagree": 0}, "on_each_pair's_order": {"agree": 2, "disagree": 0, "too_close_to_tell": 1}, "mean_difference": -11.5, "mean_absolute_difference_as_percent_of_the_mean_size": 30.7, "mean_absolute_difference_in_changes_between_members_as_percent_of_their_mean_size": 2.1}, "LC-ωPBE-D3(BJ) against ωB97M-V": {"on_each_member's_sign": {"agree": 3, "disagree": 0}, "on_each_pair's_order": {"agree": 2, "disagree": 0, "too_close_to_tell": 1}, "mean_difference": 8.6, "mean_absolute_difference_as_percent_of_the_mean_size": 23.0, "mean_absolute_difference_in_changes_between_members_as_percent_of_their_mean_size": 4.9}, "ωB97M-V in C-PCM against ωB97M-V": {"on_each_member's_sign": {"agree": 3, "disagree": 0}, "on_each_pair's_order": {"agree": 2, "disagree": 0, "too_close_to_tell": 1}, "mean_difference": -16.1, "mean_absolute_difference_as_percent_of_the_mean_size": 43.0, "mean_absolute_difference_in_changes_between_members_as_percent_of_their_mean_size": 10.3}}}]}